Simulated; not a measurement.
{"property": "local vibrational modes of a defect", "host": "α-Al₂O₃", "formula": "Al2O3", "defect": "C on a site of Al paired with an interstitial H", "symbol": "C_Al–H_i", "charge": "+2", "space_group_of_the_host": "R-3c", "series": ["Local modes of an interstitial H paired with another defect, in α-Al₂O₃", "Local modes of C_Al–H_i in α-Al₂O₃, by charge", "Local modes of C_Al–H_i(+2) across hosts"], "method": "Every value is calculated by DFT, and not measured, in the plane-wave PAW program VASP 6.6.1, and is in the meta-GGA r²SCAN unless it's under another method's name. The cell has 190 sites, on the lattice of r²SCAN in our DFT code, with one mean-value k-point, a cutoff of 500 eV and the PAW files Al, C_GW_new, H_GW and O_GW_new. Its charge has a uniform background, and its forces no correction for that. Each run began with a rough one in PBEsol, from neutral atoms, whose mismatch in charge can set off a BRMIX warning there. The form and spin that it starts from were the lowest at this charge in HSE06, in a search of many sites, shapes and spins in our DFT code, on an earlier build, in which this charge is stable for some Fermi levels. That leaves out states whose carrier spreads into the host's bands. Such a search misses a lower form in about 4% of cases. r²SCAN relaxed that start, and moved each light atom (H#2 and C#1) by ±0.02 Å along three axes. The other force constants began as the perfect supercell's in r²SCAN, with guessed springs for new bonds. Those that a local mode needs were then calculated, by further moves along it, until at least 95% of it lay along calculated moves. That analysis is by our own code. To compare methods, the GGAs PBEsol and RPBE were each set to relax the defect in that cell, and to move it there along the highest of those modes, up to three (only the highest of a degenerate set), allowing for a small change in their shape. All keep that one lattice. Each method's own would change its values. A stretch's anharmonic levels solve Schrödinger's equation on r²SCAN's curve along that mode alone. That leaves out its coupling to bends, rotation and the neighbours' own motion, which matters most for H between two atoms or in a strong hydrogen bond. There is no dispersion term, spin–orbit coupling, temperature or zero-point expansion of the lattice.", "lab_check": "For modes of H, r²SCAN passed a check against 43 measured lines, mostly stretches, in Si, Ge, III–V and II–VI compounds and oxides. Taking the anharmonic fundamental where one is given, it was 3.3% off on average and 12% at worst, and its changes between defects in one host were 15% off, with the right sign in all 61 that were over 3%. Ten of those stretches have only a harmonic value, which was 5% too high on average. With the same anharmonic shifts, HSE06 was about 4% off (mostly too high), PBEsol 6% (mostly too low) and RPBE 3%. For modes of heavier atoms, r²SCAN passed a check against 45 measured lines in semiconductors, with none in an oxide. It found no mode for one. Its harmonic values of the rest were 2.0% off on average and 9% at worst, and its changes between defects in one host were 8% off, with the right sign in 269 of the 270 that were over 3%. HSE06 was about 2% off, and PBEsol and RPBE 3 to 4% too low. Over both H and heavier atoms, 45 isotope shifts were 4.6% off. Most of the measured lines were read in abstracts, reviews and tables, and no mode in a gap of the host's bands was among them.", "known_error": "Most defects' modes in such crystals differ by under 3% between this cell and a smaller one. But among those for which the smaller was given up, as here, they differed by up to 15%, and no cell larger than this one was tried. Harder PAW files at 950 eV changed 115 defects' modes by 0.5% on average and 7% at most. Moving every atom changed three defects' by at most 0.2%. A mode near a band's edge can count as local in one cell and not in another, and one can be missed if it's weakly localised, above all in a gap, or if it lies mostly on a displaced neighbour. Under 1,000 cm⁻¹ HSE06's values, which come from its forces, are now and then rough. ", "definitions": "A local mode here lies outside the perfect crystal's phonon bands (over 1% above their top, or in a gap and 2.5% clear of them), and has at least 30% of its kinetic energy on the light atoms and their neighbours. The defect's other atoms may have modes of their own, which are given apart, and only where they were calculated and lie over 2% above the bands. The point group is that of the atoms within about 3 Å of the defect, to 0.05 Å. Modes that it makes degenerate are given as one, at their mean, since the cell's shape and its k-points can split them, and can lower the point group too. Wavenumbers are harmonic unless they're called anharmonic, and are for each element's commonest isotope. Whether a mode shows in infrared absorption or Raman scattering isn't calculated. A light atom's force constants and own wavenumbers are with every other atom held, along its three principal axes, and aren't lines of a spectrum. Its quartiles are those of the wavenumbers among which its kinetic energy along that axis is shared once all atoms move. Inside the host's bands these are rough, since they rest mostly on the perfect crystal's force constants, and are no sharp lines. A small v is a vacancy.", "notes": ["A smaller cell, of 80 sites, was tried first and given up. A light atom's bond came out 2.1% off the search's.", "In a cell of 80 sites with one k-point the highest compared wavenumber moved by +15%, so the methods aren't compared there, and HSE06 wasn't run.", "Its values may then still depend on the cell's size and the k-points."], "structure_in_r²SCAN": {"shape": "One Al lies between the sites, with 6 O at 1.83 to 1.99 Å. One C lies between the sites, with 3 O at 1.29 Å. One Al lies between the sites, with 6 O at 1.90 to 1.94 Å. One H lies between the sites, with 1 O at 1.01 Å. A 6-fold site of Al is empty, 1.66 Å from the Al, 1.36 Å from the C and 4.61 Å from the Al. A 6-fold site of Al is empty, 5.14 Å from the C and 1.89 Å from the Al. A 6-fold site of Al is empty, 4.31 Å from the Al, 1.29 Å from the C and 1.96 Å from the Al.", "point_group": "C1", "atoms_Å": {"C#1": "0.000 0.000 0.000", "H#2": "0.110 -1.294 -5.574", "O#3": "0.679 -1.363 -6.407", "O#4": "1.289 -0.005 0.015", "O#5": "-0.642 1.118 0.010", "O#6": "-0.649 -1.115 0.013", "Al#7": "0.002 -0.002 3.020", "Al#8": "0.012 0.015 -3.253", "O#9": "-0.859 -1.369 -4.267"}, "largest_force_left_eV/Å": 0.009}, "electrons_in_r²SCAN": {"net_spin_μB": 0, "least_gap_within_one_spin_at_the_k_point_eV": 4.74, "energies_of_other_net_spins_above_it_unrelaxed_eV": {"2 μB": 5.6}}, "top_of_the_host's_phonon_bands_in_r²SCAN": "877 cm⁻¹, from the force constants of a perfect cell of 190 sites. Those lack the long-range field of the longest longitudinal optical waves, which may lie higher, or in a gap. Without that field a gap among the optical bands can also close, and a mode in it then isn't listed.", "local_modes": [{"r²SCAN_wavenumber_cm⁻¹": 2884, "degeneracy": 1, "lies": "229% above the host's phonon bands", "motion": "It mainly stretches O#3–H#2.", "shares_of_its_kinetic_energy": {"H#2": 0.94, "O#3": 0.06}, "moves_for_a_longest_of_1": {"H#2": "-0.55 0.08 0.83", "O#3": "0.04 0.00 -0.05"}, "changes_of_bonds_with_those_moves": {"H#2–O#3": 1.06}, "direction_of_H#2's_move": "34° from the c axis", "isotopes_in_r²SCAN": [{"change": "D in place of H at H#2", "wavenumber_cm⁻¹": 2107, "shift_cm⁻¹": -777.3, "ratio_of_H's_to_D's": 1.369}, {"change": "¹⁸O in place of ¹⁶O at O#3", "wavenumber_cm⁻¹": 2874, "shift_cm⁻¹": -9.9}], "anharmonic_in_r²SCAN": {"fundamental_cm⁻¹": "not given, as the stretch pulls on the neighbours too hard for one coordinate to describe it, which makes its harmonic value rough too", "change_in_O#3–H#2_in_Å_and_energy_in_eV": ["-0.282 2.854", "-0.141 0.445", "0.000 0.000", "0.141 0.189", "0.282 0.489", "0.423 0.705", "0.564 0.840", "0.705 1.076"]}, "by_method_cm⁻¹": {"r²SCAN": 2884, "PBEsol": 2534, "RPBE": 2730}, "methods'_range_as_%_of_their_mean": 12.9}, {"r²SCAN_wavenumber_cm⁻¹": 1479, "degeneracy": 1, "lies": "69% above the host's phonon bands", "shares_of_its_kinetic_energy": {"C#1": 0.74, "O#5": 0.12, "O#4": 0.12}, "moves_for_a_longest_of_1": {"C#1": "0.85 -0.53 0.00", "O#4": "-0.34 0.04 -0.01", "O#5": "-0.21 0.29 0.00", "O#6": "-0.06 0.05 0.01"}, "changes_of_bonds_with_those_moves": {"C#1–O#4": -1.19, "C#1–O#5": 1.23}, "direction_of_C#1's_move": "90° from the c axis", "isotopes_in_r²SCAN": [{"change": "¹³C in place of ¹²C at C#1", "wavenumber_cm⁻¹": 1436, "shift_cm⁻¹": -42.5}], "by_method_cm⁻¹": {"r²SCAN": 1479, "PBEsol": 1474, "RPBE": 1461}, "methods'_range_as_%_of_their_mean": 1.2}, {"r²SCAN_wavenumber_cm⁻¹": 1475, "degeneracy": 1, "lies": "68% above the host's phonon bands", "shares_of_its_kinetic_energy": {"C#1": 0.74, "O#6": 0.15, "O#4": 0.05, "O#5": 0.04}, "moves_for_a_longest_of_1": {"C#1": "0.53 0.85 0.00", "O#4": "-0.21 -0.07 0.01", "O#5": "0.03 -0.20 -0.01", "O#6": "-0.20 -0.34 0.00"}, "changes_of_bonds_with_those_moves": {"C#1–O#4": -0.73, "C#1–O#5": -0.67, "C#1–O#6": 1.4}, "direction_of_C#1's_move": "90° from the c axis", "isotopes_in_r²SCAN": [{"change": "¹³C in place of ¹²C at C#1", "wavenumber_cm⁻¹": 1433, "shift_cm⁻¹": -42.4}, {"change": "¹⁸O in place of ¹⁶O at O#6", "wavenumber_cm⁻¹": 1463, "shift_cm⁻¹": -12.1}], "by_method_cm⁻¹": {"r²SCAN": 1475, "PBEsol": 1470, "RPBE": 1456}, "methods'_range_as_%_of_their_mean": 1.3}, {"r²SCAN_wavenumber_cm⁻¹": 1315, "degeneracy": 1, "lies": "50% above the host's phonon bands", "motion": "H#2 moves across its bond to O#3: a bend, or wag.", "shares_of_its_kinetic_energy": {"H#2": 0.94, "O#3": 0.03}, "moves_for_a_longest_of_1": {"H#2": "-0.83 0.05 -0.56"}, "direction_of_H#2's_move": "56° from the c axis", "isotopes_in_r²SCAN": [{"change": "D in place of H at H#2", "wavenumber_cm⁻¹": 966, "shift_cm⁻¹": -348.8, "ratio_of_H's_to_D's": 1.361}, {"change": "¹⁸O in place of ¹⁶O at O#3", "wavenumber_cm⁻¹": 1312, "shift_cm⁻¹": -2.4}]}, {"r²SCAN_wavenumber_cm⁻¹": 1134, "degeneracy": 1, "lies": "29% above the host's phonon bands", "motion": "H#2 moves across its bond to O#3: a bend, or wag.", "shares_of_its_kinetic_energy": {"H#2": 0.91, "O#3": 0.06}, "moves_for_a_longest_of_1": {"H#2": "-0.09 -1.00 0.04", "O#3": "0.01 0.06 0.00"}, "direction_of_H#2's_move": "88° from the c axis", "isotopes_in_r²SCAN": [{"change": "D in place of H at H#2", "no_value": "It then mixes with other modes, or no longer counts as local."}, {"change": "¹⁸O in place of ¹⁶O at O#3", "wavenumber_cm⁻¹": 1131, "shift_cm⁻¹": -3.5}]}, {"r²SCAN_wavenumber_cm⁻¹": 1091, "degeneracy": 1, "lies": "24% above the host's phonon bands", "motion": "It's mostly a motion of other atoms, with under a tenth of its kinetic energy on H#2 and C#1.", "shares_of_its_kinetic_energy": {"O#6": 0.33, "O#5": 0.33, "O#4": 0.33}, "moves_for_a_longest_of_1": {"O#4": "0.99 -0.01 0.01", "O#5": "-0.50 0.86 0.00", "O#6": "-0.50 -0.87 0.00"}, "changes_of_bonds_with_those_moves": {"C#1–O#4": 0.99, "C#1–O#5": 0.99, "C#1–O#6": 1.01}}], "light_atoms_in_r²SCAN": [{"atom": "H#2", "neighbours_Å": {"O#3": 1.011}, "nearest_N_O_or_F_that_it_faces": "O#9, at 1.63 Å from it and 2.64 Å from O#3, with an angle of 173° at the H", "principal_axes": [{"axis": "-0.55 0.08 0.83", "force_constant_eV/Å²": 28.9, "own_wavenumber_cm⁻¹": 2791, "quartiles_cm⁻¹": [2880, 2880, 2880]}, {"axis": "0.83 -0.06 0.55", "force_constant_eV/Å²": 6.13, "own_wavenumber_cm⁻¹": 1286, "quartiles_cm⁻¹": [1310, 1310, 1310]}, {"axis": "-0.09 -0.99 0.04", "force_constant_eV/Å²": 4.44, "own_wavenumber_cm⁻¹": 1095, "quartiles_cm⁻¹": [1130, 1130, 1130]}], "harmonic_zero_point_energy_saved_by_D_meV": 92}, {"atom": "C#1", "neighbours_Å": {"O#4": 1.289, "O#5": 1.289, "O#6": 1.29}, "principal_axes": [{"axis": "-0.84 0.55 0.00", "force_constant_eV/Å²": 73.4, "own_wavenumber_cm⁻¹": 1290, "quartiles_cm⁻¹": [820, 1480, 1480]}, {"axis": "0.55 0.84 0.00", "force_constant_eV/Å²": 73.1, "own_wavenumber_cm⁻¹": 1287, "quartiles_cm⁻¹": [830, 1480, 1480]}, {"axis": "0.00 0.00 1.00", "force_constant_eV/Å²": 23.4, "own_wavenumber_cm⁻¹": 728, "quartiles_cm⁻¹": [590, 820, 830]}]}], "bonds_by_method_Å": {"H#2–O#3": {"r²SCAN": 1.011, "PBEsol": 1.043, "RPBE": 1.023}, "H#2···O#9": {"r²SCAN": 1.629, "PBEsol": 1.552, "RPBE": 1.586}, "mean from C#1 to O#4, O#5 and O#6": {"r²SCAN": 1.289, "PBEsol": 1.293, "RPBE": 1.296}}, "host_crystal": {"primitive_cell_Å": ["-4.7596 0.0000 0.0000", "2.3798 -4.1219 0.0000", "-2.3798 1.3740 4.3321"], "supercell_matrices": {"190 sites": [[-2, -3, -1], [0, 2, -1], [3, 0, -1]]}}, "run_times": ["r²SCAN relaxation, force constants and local modes, in VASP, in the small cell (81 atoms): 2,330 s on 16 vCPUs (Intel Xeon).", "r²SCAN relaxation, force constants and local modes, in VASP, in the main cell (191 atoms): 10,513 s on 32 vCPUs (AMD EPYC).", "r²SCAN relaxation and displacements, in VASP, in the small cell (81 atoms): 925 s on 16 vCPUs (Intel Xeon).", "PBEsol relaxation and displacements, in VASP, in the main cell (191 atoms): 1,559 s on 16 vCPUs (AMD EPYC).", "RPBE relaxation and displacements, in VASP, in the main cell (191 atoms): 1,852 s on 16 vCPUs (AMD EPYC).", "r²SCAN single point at another spin, in VASP, in the main cell (191 atoms): 410 s on 32 vCPUs (AMD EPYC)."]}